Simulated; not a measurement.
{"formula": "CaPt5Sn2", "space_group": "Immm", "property": "Bader charges", "method": {"name": "r²SCAN, with Bader's analysis of the density", "program": "our DFT code", "known_error": "In our tests on over 100 crystals, our DFT code's and VASP's mean charges of an element differed by 0.01 e in the median, and by about 0.3 e at most, in perchlorates, where our DFT code's match a calculation with all the electrons."}, "notes": ["Sites are numbered by element in the order of the structure's list, and are given only where an element's atoms differ by 0.05 e or more.", "A Bader charge is not an oxidation state: in a salt it's usually smaller, and in an alloy it also counts how the atoms share the space.", "Our own script averages the atoms' charges, and gives any maximum of the density on a bond between two like atoms of a non-metal or metalloid to those atoms.", "Electrons between the atoms, as in an electride, count as an atom's unless the density has a maximum there.", "The values leave out spin–orbit coupling."], "values": {"mean_charges_e": {"Ca": 1.46, "Pt": -0.63, "Sn": 0.85}, "charges_of_unlike_sites_e": {"Pt1": -0.35, "Pt2": -0.7}, "mean_basin_volumes_Å3": {"Ca": 13.9, "Pt": 21.3, "Sn": 17.0}}, "structure": {"cell": {"a": 3.919, "b": 7.394, "c": 10.657}, "sites": [["Ca", "2a", 0, 0, 0], ["Pt", "2d", 0.5, 0, 0.5], ["Pt", "8l", 0, 0.1964, 0.3688], ["Sn", "4j", 0.5, 0, 0.2493]], "relaxed_in": "r²SCAN", "starting_structure": "a guess, made by putting other elements into a known structure and scaling its cell"}, "ground_state": {"method": "r²SCAN", "program": "our DFT code", "energy_above_hull_meV_per_atom": 161, "magnetic_order": "none"}, "run_times": {"this_property": ["Our DFT code, r²SCAN single point with Bader charges (8 atoms, 640 k-points): 34 s on 4 vCPUs (AMD EPYC)."]}}